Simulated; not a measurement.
{"series": "Adsorption of HNMe2 on layered materials", "what_changes": "the material", "about": "These values are gathered from the members' own records, and the series may have further members that aren't given here. A pair of members is compared in the methods that have both. The methods disagree on it if two put it in opposite orders, each by more than any stated margin, and it's otherwise too close to tell if one is within that margin. Signs are counted likewise. A percentage is null where the mean size is within the margin. Agreement between methods doesn't show that they're right.", "quantities": [{"quantity": "adsorption energy, in eV", "methods_and_checks": ["Plane-wave PAW DFT, with one adsorbate in a periodic slab's cell. A learned potential proposed the poses, r²SCAN+rVV10 relaxed the best, and the other functionals took its lowest structure, which they relaxed again on metals and left as it was elsewhere, so another form may be lower in them. Each value is for the lowest structure found in which the adsorbate stays whole, counted from the clean slab and the free adsorbate, and is negative for binding. A member that reacted in every start, or in effect in its lowest structure, is missing. Reactions weren't searched for and no barrier was calculated, so a member with no remark on a lower product may be only metastable too. Members can also differ in their cell, as each one's coverage shows, and unlike surfaces in their slab's thickness and in how fully they're ended."], "members": [{"member": "a free sheet of graphene", "note": "0.8 per nm²; no bond to the surface", "r²SCAN+rVV10": -0.31, "rev-vdW-DF2": -0.3, "RPBE-D3": -0.28}, {"member": "graphite(0001)", "note": "0.8 per nm²; no bond to the surface", "r²SCAN+rVV10": -0.35, "rev-vdW-DF2": -0.32, "RPBE-D3": -0.3}, {"member": "a free monolayer of h-BN", "note": "0.7 per nm²; no bond to the surface; its class is unchecked against measurements", "r²SCAN+rVV10": -0.32, "rev-vdW-DF2": -0.31, "RPBE-D3": -0.28, "HSE06-D3": -0.32, "ωB97M-V": -0.37}, {"member": "a free monolayer of MoS₂", "note": "0.7 per nm²; no bond to the surface; its class is unchecked against measurements", "r²SCAN+rVV10": -0.39, "rev-vdW-DF2": -0.39, "RPBE-D3": -0.39, "HSE06-D3": -0.46, "ωB97M-V": -0.43}, {"member": "a free monolayer of MoSe₂", "note": "0.7 per nm²; no bond to the surface; its class is unchecked against measurements", "r²SCAN+rVV10": -0.38, "rev-vdW-DF2": -0.36, "RPBE-D3": -0.39, "HSE06-D3": -0.48, "ωB97M-V": -0.43}, {"member": "a free monolayer of WS₂", "note": "0.7 per nm²; no bond to the surface; its class is unchecked against measurements", "r²SCAN+rVV10": -0.38, "rev-vdW-DF2": -0.37, "RPBE-D3": -0.39, "HSE06-D3": -0.47, "ωB97M-V": -0.42}, {"member": "a free monolayer of WSe₂", "note": "0.7 per nm²; no bond to the surface; its class is unchecked against measurements", "r²SCAN+rVV10": -0.37, "rev-vdW-DF2": -0.35, "RPBE-D3": -0.39, "HSE06-D3": -0.48, "ωB97M-V": -0.43}], "agreement": {"margin": 0.05, "all methods": {"on_each_member's_sign": {"agree": 7, "disagree": 0}, "on_each_pair's_order": {"agree": 4, "disagree": 0, "too_close_to_tell": 17}}, "rev-vdW-DF2 against r²SCAN+rVV10": {"on_each_member's_sign": {"agree": 7, "disagree": 0}, "on_each_pair's_order": {"agree": 5, "disagree": 0, "too_close_to_tell": 16}, "mean_difference": 0.0143, "mean_absolute_difference_as_percent_of_the_mean_size": 4.0, "mean_absolute_difference_in_changes_between_members_as_percent_of_their_mean_size": null}, "RPBE-D3 against r²SCAN+rVV10": {"on_each_member's_sign": {"agree": 7, "disagree": 0}, "on_each_pair's_order": {"agree": 7, "disagree": 0, "too_close_to_tell": 14}, "mean_difference": 0.0114, "mean_absolute_difference_as_percent_of_the_mean_size": 6.4, "mean_absolute_difference_in_changes_between_members_as_percent_of_their_mean_size": null}, "HSE06-D3 against r²SCAN+rVV10": {"on_each_member's_sign": {"agree": 5, "disagree": 0}, "on_each_pair's_order": {"agree": 3, "disagree": 0, "too_close_to_tell": 7}, "mean_difference": -0.074, "mean_absolute_difference_as_percent_of_the_mean_size": 20.1, "mean_absolute_difference_in_changes_between_members_as_percent_of_their_mean_size": null}, "ωB97M-V against r²SCAN+rVV10": {"on_each_member's_sign": {"agree": 5, "disagree": 0}, "on_each_pair's_order": {"agree": 2, "disagree": 0, "too_close_to_tell": 8}, "mean_difference": -0.048, "mean_absolute_difference_as_percent_of_the_mean_size": 13.0, "mean_absolute_difference_in_changes_between_members_as_percent_of_their_mean_size": null}}}]}